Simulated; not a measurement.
{"formula": "Gd2O2(CN2)", "space_group": "P6_3/mmc", "property": "magnetic ground state among collinear orders", "method": {"name": "r²SCAN", "program": "dft", "known_error": "On compounds whose moments are Gd's in our tests, it told rightly whether a magnet has a net moment or is an antiferromagnet in 74 of 88, and gave a net moment to 14 of the 68 antiferromagnets. Its competing phases and elements may have used any of our builds. Put on one zero, their energies agreed within 0.13 meV per atom in nine of ten, but about one magnetic run in fifty ended in another state."}, "notes": ["The moments are spins alone, and a site's is that within a sphere whose radius is about 0.4 of its atom's shortest bond.", "The gap in r²SCAN is typically 20 to 30% too narrow, by our tests."], "caution": "Some of these results are doubtful; see the notes after them.", "structure": {"cell": {"a": 3.778, "c": 16.463}, "sites": [["Gd", "4f", "1/3", "2/3", 0.0894], ["C", "2b", 0, 0, 0.25], ["O", "4f", "1/3", "2/3", 0.5514], ["N", "4e", 0, 0, 0.1754]], "relaxed_in": "r²SCAN", "starting_structure": "a guess, made by putting other elements into another crystal's structure, and relaxing or resizing it with learned potentials"}, "values": {"magnetic_order": "antiferromagnetic", "kind_of_order_is_decided_in_this_method": true, "net_moment_μB_per_formula_unit": 0.0, "site_moments_μB": {"Gd": [6.85, -6.85]}, "list_of_orders": [{"order": "the ground state's order (spins opposed in 2/3 of the Gd–Gd pairs at 3.66 Å, none at 5.26 Å and all at 5.29 Å)", "energy_meV_per_magnetic_atom": -4.2}, {"order": "spins opposed in 2/3 of the Gd–Gd pairs at 3.66 Å, none at 5.26 Å and none at 5.29 Å", "energy_meV_per_magnetic_atom": -3.9}, {"order": "spins opposed in 1/3 of the Gd–Gd pairs at 3.66 Å, all at 5.26 Å and all at 5.29 Å", "energy_meV_per_magnetic_atom": -3.5}, {"order": "spins opposed in 1/3 of the Gd–Gd pairs at 3.66 Å, all at 5.26 Å and none at 5.29 Å", "energy_meV_per_magnetic_atom": -3.2}, {"order": "spins opposed in all of the Gd–Gd pairs at 3.66 Å, all at 5.26 Å and all at 5.29 Å", "energy_meV_per_magnetic_atom": -2.6}, {"order": "parallel spins", "energy_meV_per_magnetic_atom": 0}]}, "ground_state": {"method": "r²SCAN", "program": "dft", "energy_above_hull_meV_per_atom": 0}, "notes_on_the_results": {"notes": ["By their coarse meshes of k-points, the list's energies can be several meV off.", "Spins are opposed in 2/3 of the Gd–Gd pairs at 3.66 Å and in 2/3 at 3.78 Å.", "This is the lowest state found from nine collinear starts. The list's distances and energies, per Gd, are from rougher runs with fewer k-points, on the structure relaxed from parallel spins. With the full k-points, and relaxed only where that promised a gain, this state lies 4.2 meV per Gd below parallel spins. Relaxing this order promised next to no gain, so its structure is the one to which the parallel start relaxed. The list leaves out further states, from −2.3 up."]}}